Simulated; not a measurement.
{"material": "I4₁/amd YSi₂(101) on P4₂/mnm NiF₂(100)", "family": "metals on semiconductors and insulators", "design": {"substrate": "NiF2", "film": "YSi2", "fit": 1}, "method": "One abrupt interface between two stoichiometric slabs in vacuum, at 0 K, with the film strained to the substrate. Indices are on the axes of each space group's standard setting. Each crystal was relaxed beforehand in r²SCAN+rVV10 in VASP. The learned potential PET-MAD ranked its faces and endings, and with D3 chose the arrangement, and but for magnetic metals and some other magnets set the film's thinning and inner displacements and each slab's far face, which DFT holds as they are. r²SCAN+rVV10 in our DFT code (PAW, 480 eV, dipole correction) relaxed up to 6 Å on each side of the interface, and the same atoms of each slab alone, for up to three pairs of endings. The values are those of the pair with the highest work of separation less the cost of its two cuts, which is the potential's less what the bare slabs gain in DFT. Band edges are those of the unstrained bulk crystals in HSE06, plus any spin–orbit shift from r²SCAN in VASP, lined up by the atoms' potentials in each slab's middle, and followed to the interface along any field there.", "check_against_measurements": {"summary": "The barriers were compared with published measurements on 249 pairs, whatever face was measured and with a pair's two barriers related by its measured gap, and were 0.45 eV off for electrons and 0.53 for holes (root mean square), with the largest misses on wide gaps. Their differences between two substrates under one metal beat predicting none, though for electrons only narrowly without the gaps of over 5 eV, but those between two metals on one substrate didn't: they were 0.44 eV off against 0.38, though 70% of those measured at 0.2 eV or more had the right sign. The works were compared with those of 62 pairs, mostly from liquid drops on ceramics or glass and then raised by 28% (the median by which the solid metals' calculated surface energies exceed their liquids' measured surface tensions), and were 0.76 J/m² too high on average, most of all on nitrides, SiC and diamond, and their differences were worse than predicting none (1.04 against 0.54 J/m²). The dipole is unchecked. Where two metals' barriers were calculated to differ by 0.65 eV or more, the measured difference was typically a third of that, so a ranking of metals is the calculation's, and may not hold in real contacts. The 25 electron barriers that were calculated at 0.6 eV or less, with 1.5 eV or more for holes, were 0.5 eV too low on average. About a fifth of the library was added after this comparison: most of its magnets, ordered alloys and semimetals, every crystal of over 24 atoms, and those with Pr, Nd or a noble gas. Eleven electron barriers with those metals, seven of them Cr's, were then 0.77 eV off, or 0.43 without Cr on BN, which was 2.2 eV too low. Three more were stopped unfinished.", "properties": {"electron barrier": {"bar": "missed, with an error in a change of substrate of 0.63 eV, against a bar of 0.40 and 1.31 for predicting no change", "least_change_taken_as_resolved": "0.65 eV"}, "hole barrier": {"bar": "missed, with an error in a change of substrate of 0.80 eV, against a bar of 0.40 and 1.71 for predicting no change", "least_change_taken_as_resolved": "0.8 eV"}}, "failed": {"a barrier's change between two metals on one substrate": "an error of 0.44 eV, against a bar of 0.40 and 0.38 for predicting no change", "work of separation": "an error in a change of 1.04 J/m², against a bar of 0.45 and 0.54 for predicting no change"}}, "known_limit": "Against measurements of liquid metals on crystals with a gap, this method's works of separation did worse than predicting no change. They are those of ideal, clean faces, and can be many times the measured ones, above all on diamond, SiC and nitrides.", "warnings": ["HSE06 can miss a magnet's gap by over 1 eV. It makes those of iron(III)'s and chromium(III)'s oxides too wide, and those of manganese(II)'s compounds too narrow.", "Nothing tests how far the two crystals would react in time, or whether this interface could be grown. Other faces, endings or oxygen contents can give very different values."], "caution": "Some of these results are doubtful; see the notes after them.", "substrate": {"formula": "NiF2", "space_group": "P4_2/mnm", "lattice_lengths_A": [4.618, 4.618, 3.058], "face": "(100)", "cells_in_the_ending": 1, "outer_planes_before_relaxing": "F, Ni at 0.9 Å, F at 1.8 Å, F at 2.3 Å", "on_the_relaxed_bare_face": "each element's outermost atom lies at a depth of 0.0 Å for F and 1.0 Å for Ni", "space_group_note": "The group is that without the spins. The cell was relaxed in a magnetic order of lower symmetry.", "hse06_gap_eV": 5.99, "r2scan_rvv10_gap_without_spin_orbit_coupling_eV": 3.04, "spin_orbit_coupling_included": false, "bare_ionisation_energy_eV": 9.46, "bare_electron_affinity_eV": 3.47}, "film": {"formula": "YSi2", "space_group": "I4_1/amd", "lattice_lengths_A": [3.953, 3.953, 14.593], "face": "(101)", "cells_in_the_ending": 1, "outer_planes_before_relaxing": "Si, Y at 0.6 Å, Y at 1.6 Å, Si at 2.2 Å", "on_the_relaxed_bare_face": "each element's outermost atom lies at a depth of 0.0 Å for Si and 0.6 Å for Y", "note": "The lattice lengths are the unstrained crystal's, and the bare levels the strained film's.", "bare_work_function_eV": 3.67}, "fit": "2 cells of YSi₂(101) on 4 of NiF₂(100), with [010] along [01-2], in 56.5 Å² and 144 atoms; the film is strained by −1.5% and −4.0% in the plane and +3.5% along its normal", "values": {"electron_barrier_eV": 2.23, "hole_barrier_eV": 3.76, "work_of_separation_J_per_m2": 2.0, "shortest_distance_across_A": 2.15, "interface_dipole_eV": -2.03}, "standard_errors": {}, "definitions": {"electron_barrier_eV": "The substrate's conduction edge less the Fermi level.", "hole_barrier_eV": "The Fermi level less the substrate's valence edge.", "work_of_separation_J_per_m2": "The energy to part the interface into two relaxed slabs, with the film still strained.", "shortest_distance_across_A": "The shortest distance between an atom of the substrate and one of the film.", "interface_dipole_eV": "How far joining raises the film's levels against the substrate's, from where a common vacuum level puts them."}, "search": ["the learned potential PET-MAD, with D3's dispersion, relaxed 48 placings of 3 pairs of endings, and has a work of separation of 0.98 J/m² for this one", "NiF₂ ends, before relaxing and in one cell of its face, in F, Ni at 0.9 Å, F at 1.8 Å, F at 2.3 Å", "YSi₂ ends, before relaxing and in one cell of its face, in Si, Y at 0.6 Å, Y at 1.6 Å, Si at 2.2 Å", "the potential has no spin, and was given Mg in place of Ni"], "other_endings": ["in the same DFT with YSi₂ ending in Y, Si at 0.6 Å, Si at 1.3 Å, Si at 1.6 Å, which ranks 1.19 J/m² behind: electron barrier 1.92 eV, hole barrier 4.06 eV, dipole −2.54 eV and work of separation 0.92 J/m², with a bare work function of 2.86 eV for YSi₂ and Y–F nearest across (its joined cell's furthest atom, of F, moved 0.61 Å)", "in the same DFT with YSi₂ ending in Si, Si at 0.3 Å, Si at 1.0 Å, Y at 1.6 Å, which ranks 1.46 J/m² behind: electron barrier 2.43 eV, hole barrier 3.56 eV, dipole −1.15 eV and work of separation 0.58 J/m², with a bare work function of 4.75 eV for YSi₂ and Si–F nearest across (its joined cell's furthest atom, of F, moved 0.53 Å)"], "bonding": "shortest distance across 2.15 Å (Y–F, the film's atom first); contacts within 1.17 times their covalent radii and 0.7 Å of both atoms' shortest: Y–F 14.2 per nm² at 2.15–2.79 Å, Si–Ni 7.1 per nm² at 2.35–2.54 Å, Y–Ni 1.8 per nm² at 2.99 Å", "magnetism": ["bulk NiF₂ is antiferromagnetic, with 1.7 µB on Ni, which came lowest from 7 collinear starts in VASP's r²SCAN before it was relaxed, by 14 meV for each magnetic atom; longer and non-collinear orders weren't tried, and the real crystal's may differ", "in our DFT code's spheres, which differ from VASP's, its magnetic atoms nearest the interface have 1.2 to 1.5 µB on Ni, against 1.7 µB on Ni at the bare face; inside the slab they have 1.7 µB on Ni", "NiF₂'s cells are counted as magnetic ones, and its slab's moments needn't cancel", "with spins started as in the bulk, the joined cell has −1.6 µB, and its parts 0.0"], "moments_of_the_structures_atoms_bohr_magnetons": [-0.09, -1.67, -0.02, 0.02, 1.69, 0.04, -0.04, -1.7, -0.04, 0.04, 1.7, 0.04, -0.04, -1.7, -0.03, 0.04, 1.7, 0.04, -0.03, -1.69, -0.04, 0.02, 1.2, 0.05, -0.09, -1.67, -0.02, 0.02, 1.69, 0.04, -0.04, -1.7, -0.04, 0.04, 1.7, 0.04, -0.04, -1.7, -0.04, 0.04, 1.7, 0.03, -0.03, -1.69, -0.05, 0.04, 1.4, 0.04, -0.09, -1.67, -0.02, 0.02, 1.69, 0.04, -0.04, -1.7, -0.04, 0.04, 1.7, 0.04, -0.04, -1.7, -0.03, 0.03, 1.7, 0.03, -0.04, -1.7, -0.03, 0.02, 1.5, 0.02, -0.09, -1.67, -0.02, 0.02, 1.69, 0.04, -0.04, -1.7, -0.04, 0.04, 1.7, 0.04, -0.04, -1.7, -0.03, 0.03, 1.7, 0.04, -0.04, -1.69, -0.05, 0.01, 1.47, 0.09, -0.0, -0.0, -0.0, -0.0, 0.0, -0.0, 0.0, 0.0, -0.0, -0.0, -0.0, 0.0, 0.0, 0.0, -0.01, -0.0, 0.0, -0.01, 0.0, -0.0, -0.01, 0.0, 0.0, 0.03, -0.0, -0.0, -0.0, -0.0, -0.0, -0.0, 0.0, -0.0, 0.0, -0.0, -0.0, 0.0, 0.0, 0.0, 0.0, -0.0, 0.01, -0.01, 0.0, 0.0, -0.0, -0.0, -0.0, 0.04], "structure": {"cell_A": [[6.116, 4.618, 0.0], [-6.116, 4.618, 0.0], [0.0, 0.0, 48.0]], "symbols": "F Ni F F Ni F F Ni F F Ni F F Ni F F Ni F F Ni F F Ni F F Ni F F Ni F F Ni F F Ni F F Ni F F Ni F F Ni F F Ni F F Ni F F Ni F F Ni F F Ni F F Ni F F Ni F F Ni F F Ni F F Ni F F Ni F F Ni F F Ni F F Ni F F Ni F F Ni F F Ni F Si Si Si Y Y Si Si Si Si Y Y Si Si Si Si Y Y Si Si Si Si Y Y Si Si Si Si Y Y Si Si Si Si Y Y Si Si Si Si Y Y Si Si Si Si Y Y Si", "substrate_atoms": 96, "positions_from_the_learned_potential_A": [[-3.06, 6.28, 6.94], [-1.53, 6.87, 7.91], [3.06, 3.32, 8.76], [-1.53, 5.56, 9.35], [3.06, 4.62, 10.24], [4.59, 3.7, 11.12], [-3.06, 6.01, 11.63], [-1.53, 6.93, 12.52], [3.06, 3.22, 13.43], [-1.53, 5.53, 13.92], [3.06, 4.62, 14.83], [4.59, 3.71, 15.74], [-3.06, 6.02, 16.23], [-1.53, 6.93, 17.14], [3.06, 3.22, 18.05], [-1.53, 5.53, 18.54], [3.06, 4.62, 19.45], [4.59, 3.72, 20.4], [-3.04, 5.98, 20.88], [-1.51, 6.9, 21.75], [3.05, 3.18, 22.64], [-1.47, 5.46, 23.15], [-2.93, 4.5, 24.11], [4.42, 4.06, 24.85], [-0.0, 1.66, 6.94], [1.53, 2.25, 7.91], [-0.0, 3.32, 8.76], [-4.59, 5.56, 9.35], [-0.0, 4.62, 10.24], [1.53, 3.7, 11.12], [0.0, 1.39, 11.63], [1.53, 2.31, 12.52], [0.0, 3.22, 13.43], [-4.59, 5.53, 13.92], [-0.0, 4.62, 14.83], [1.53, 3.71, 15.74], [-0.0, 1.4, 16.23], [1.53, 2.31, 17.14], [0.0, 3.22, 18.05], [-4.59, 5.53, 18.54], [0.0, 4.62, 19.45], [1.53, 3.71, 20.38], [0.0, 1.37, 20.89], [1.54, 2.27, 21.71], [0.07, 3.18, 22.69], [-4.48, 5.57, 23.31], [-0.03, 0.16, 23.98], [1.66, 3.8, 25.12], [-0.0, 6.28, 6.94], [1.53, 6.87, 7.91], [-0.0, 7.94, 8.76], [1.53, 5.56, 9.35], [-0.0, 0.0, 10.24], [-4.59, 3.7, 11.12], [0.0, 6.01, 11.63], [1.53, 6.93, 12.52], [-0.0, 7.84, 13.43], [1.53, 5.53, 13.92], [-0.0, 9.24, 14.83], [-4.59, 3.71, 15.74], [-0.0, 6.02, 16.23], [1.53, 6.93, 17.14], [-0.0, 7.84, 18.05], [1.53, 5.53, 18.54], [0.0, 0.0, 19.45], [-4.59, 3.73, 20.38], [0.01, 6.01, 20.87], [1.49, 6.95, 21.73], [-0.01, 7.9, 22.7], [1.41, 5.59, 23.24], [-0.01, 4.49, 24.17], [-0.1, 1.37, 25.58], [3.06, 6.28, 6.94], [-1.53, 2.25, 7.91], [-3.06, 3.32, 8.76], [4.59, 5.56, 9.35], [-3.06, 4.62, 10.24], [-1.53, 3.7, 11.12], [3.06, 6.01, 11.63], [-1.53, 2.31, 12.52], [-3.06, 3.22, 13.43], [4.59, 5.53, 13.92], [-3.06, 4.62, 14.83], [-1.53, 3.71, 15.74], [3.06, 6.02, 16.23], [-1.53, 2.31, 17.14], [-3.06, 3.22, 18.05], [4.59, 5.53, 18.54], [-3.06, 4.62, 19.45], [-1.52, 3.73, 20.37], [3.03, 6.01, 20.88], [-1.54, 2.36, 21.7], [-3.11, 3.2, 22.66], [4.52, 5.63, 23.07], [2.96, 4.66, 23.82], [-1.47, 3.39, 24.86], [-3.33, 5.25, 41.06], [-4.12, 3.12, 40.71], [0.36, 3.65, 40.14], [0.19, 0.78, 39.45], [-2.28, 3.91, 38.4], [0.61, 3.33, 37.84], [2.02, 1.59, 37.16], [-4.86, 4.06, 36.8], [-0.39, 4.61, 36.15], [-0.52, 1.7, 35.51], [-2.97, 4.79, 34.53], [-0.04, 4.15, 33.88], [1.38, 2.4, 33.24], [-5.51, 4.88, 32.85], [-4.09, 3.12, 32.2], [-1.15, 2.47, 31.56], [-3.62, 5.63, 30.63], [2.4, 7.31, 29.94], [0.67, 3.27, 29.16], [0.02, 1.08, 29.04], [-4.67, 4.02, 28.28], [-1.88, 3.4, 27.49], [1.85, 1.83, 26.71], [1.64, 7.98, 26.06], [-0.27, 7.56, 41.06], [-1.06, 5.43, 40.71], [3.42, 5.96, 40.14], [3.25, 3.09, 39.45], [0.78, 6.21, 38.4], [3.67, 5.64, 37.84], [5.08, 3.9, 37.16], [-1.8, 6.37, 36.8], [2.67, 6.92, 36.15], [2.53, 4.01, 35.51], [0.09, 7.1, 34.53], [3.02, 6.46, 33.88], [4.44, 4.71, 33.24], [-2.45, 7.19, 32.85], [-1.03, 5.43, 32.2], [1.91, 4.79, 31.53], [-0.54, 7.92, 30.61], [-0.72, 4.94, 29.97], [3.8, 5.61, 29.22], [2.98, 3.46, 28.96], [-1.77, 6.27, 28.39], [1.11, 5.74, 27.77], [5.03, 4.12, 26.95], [-1.4, 5.97, 26.18]], "relaxed_positions_A": [[-3.06, 6.28, 6.94], [-1.53, 6.87, 7.91], [3.06, 3.32, 8.76], [-1.53, 5.56, 9.35], [3.06, 4.62, 10.24], [4.59, 3.7, 11.12], [-3.06, 6.01, 11.63], [-1.53, 6.93, 12.52], [3.06, 3.22, 13.43], [-1.53, 5.53, 13.92], [3.06, 4.62, 14.83], [4.59, 3.71, 15.74], [-3.06, 6.02, 16.23], [-1.53, 6.93, 17.14], [3.06, 3.22, 18.05], [-1.53, 5.53, 18.54], [3.06, 4.62, 19.45], [4.58, 3.7, 20.35], [-3.08, 5.99, 20.9], [-1.54, 6.94, 21.77], [3.03, 3.3, 22.64], [-1.54, 5.49, 23.11], [-2.95, 4.54, 24.39], [4.44, 3.86, 24.72], [-0.0, 1.66, 6.94], [1.53, 2.25, 7.91], [-0.0, 3.32, 8.76], [-4.59, 5.56, 9.35], [-0.0, 4.62, 10.24], [1.53, 3.7, 11.12], [0.0, 1.39, 11.63], [1.53, 2.31, 12.52], [0.0, 3.22, 13.43], [-4.59, 5.53, 13.92], [0.0, 4.62, 14.83], [1.53, 3.71, 15.74], [0.0, 1.4, 16.23], [1.53, 2.31, 17.14], [0.0, 3.22, 18.05], [-4.59, 5.53, 18.54], [0.0, 4.62, 19.45], [1.53, 3.68, 20.34], [0.01, 1.37, 20.93], [1.54, 2.32, 21.82], [0.07, 3.29, 22.67], [-4.48, 5.81, 23.64], [0.09, -0.01, 24.1], [1.57, 3.85, 25.34], [-0.0, 6.28, 6.94], [1.53, 6.87, 7.91], [-0.0, 7.94, 8.76], [1.53, 5.56, 9.35], [-0.0, 0.0, 10.24], [-4.59, 3.7, 11.12], [0.0, 6.01, 11.63], [1.53, 6.93, 12.52], [0.0, 7.84, 13.43], [1.53, 5.53, 13.92], [0.0, 9.24, 14.83], [-4.59, 3.71, 15.74], [0.0, 6.02, 16.23], [1.53, 6.93, 17.14], [0.0, 7.84, 18.05], [1.53, 5.53, 18.54], [0.0, 0.0, 19.45], [-4.59, 3.69, 20.33], [-0.0, 6.03, 20.86], [1.52, 6.96, 21.77], [0.0, 7.93, 22.63], [1.37, 5.69, 23.32], [-0.11, 4.64, 24.2], [-0.37, 1.42, 25.88], [3.06, 6.28, 6.94], [-1.53, 2.25, 7.91], [-3.06, 3.32, 8.76], [4.59, 5.56, 9.35], [-3.06, 4.62, 10.24], [-1.53, 3.7, 11.12], [3.06, 6.01, 11.63], [-1.53, 2.31, 12.52], [-3.06, 3.22, 13.43], [4.59, 5.53, 13.92], [-3.06, 4.62, 14.83], [-1.53, 3.71, 15.74], [3.06, 6.02, 16.23], [-1.53, 2.31, 17.14], [-3.06, 3.22, 18.05], [4.59, 5.53, 18.54], [-3.06, 4.62, 19.45], [-1.53, 3.71, 20.35], [3.05, 6.01, 20.89], [-1.54, 2.39, 21.79], [-3.13, 3.31, 22.69], [4.56, 5.68, 23.18], [2.96, 4.85, 24.0], [-1.45, 3.25, 24.79], [-3.33, 5.1, 40.89], [-4.12, 2.97, 40.53], [0.35, 3.5, 39.96], [0.19, 0.63, 39.28], [-2.28, 3.75, 38.22], [0.61, 3.18, 37.66], [2.02, 1.43, 36.98], [-4.86, 3.91, 36.62], [-0.39, 4.46, 35.98], [-0.53, 1.54, 35.34], [-2.97, 4.64, 34.35], [-0.04, 4.0, 33.71], [1.38, 2.25, 33.06], [-5.51, 4.72, 32.67], [-4.09, 2.97, 32.03], [-1.16, 2.35, 31.42], [-3.58, 5.46, 30.49], [2.4, 7.19, 29.74], [0.71, 3.11, 28.93], [0.07, 0.9, 28.92], [-4.57, 3.89, 28.0], [-1.75, 3.09, 27.01], [1.87, 1.76, 26.36], [1.61, 7.97, 25.69], [-0.27, 7.41, 40.89], [-1.06, 5.28, 40.53], [3.41, 5.81, 39.96], [3.25, 2.94, 39.28], [0.78, 6.06, 38.22], [3.67, 5.48, 37.66], [5.08, 3.74, 36.98], [-1.8, 6.22, 36.62], [2.67, 6.77, 35.98], [2.53, 3.85, 35.34], [0.08, 6.95, 34.35], [3.02, 6.31, 33.71], [4.44, 4.56, 33.06], [-2.45, 7.03, 32.67], [-1.03, 5.28, 32.03], [1.93, 4.66, 31.34], [-0.54, 7.76, 30.46], [-0.67, 4.78, 29.79], [3.81, 5.48, 29.04], [3.05, 3.28, 28.75], [-1.71, 6.05, 28.13], [1.2, 5.6, 27.43], [5.06, 3.96, 26.78], [-1.37, 5.84, 25.9]], "largest_force_eV_per_A": 0.077}, "notes_on_the_results": {"warnings": ["The joined cell has rearranged, moving an atom of F in NiF₂ by 3.1 Å, and another search could end elsewhere.", "The crystals have begun to react or mix, and the values include that. These atoms have lost at least half of their shortest bonds to their own crystal, and are bonded to the other: 1 F of NiF₂ (from Ni to Y)."]}, "run_times": ["structure search with the learned potential PET-MAD and D3 (144 atoms): 348 s on 16 vCPUs (AMD EPYC).", "r²SCAN+rVV10 potentials and edges of a bulk crystal in our DFT code (6 atoms): 6 s on 16 vCPUs (AMD EPYC).", "HSE06 band edges of a bulk crystal in our DFT code (6 atoms): 16 s on 16 vCPUs (Intel Xeon).", "r²SCAN+rVV10 relaxation of a slab in our DFT code, 7 runs (48 to 144 atoms): 42 to 3,480 s each on 16 vCPUs (AMD EPYC).", "r²SCAN+rVV10 single point of a slab in our DFT code, 3 runs (144 atoms): 369 to 622 s each on 60 vCPUs (Intel Xeon).", "r²SCAN+rVV10 single point of a slab in our DFT code, 4 runs (48 to 96 atoms): 19 to 182 s each on 16 vCPUs (AMD EPYC).", "r²SCAN+rVV10 relaxation of a slab in our DFT code (144 atoms): 2,817 s on 16 vCPUs (AMD EPYC)."]}